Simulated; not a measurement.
{"material": "amorphous Si₅₈La₄₂ oxide", "family": "silicate, aluminate and oxynitride glasses", "design": {"Al": 0, "Mg": 0, "Sr": 0, "La": 42, "Y": 0, "Sc": 0, "Ta": 0, "Ti": 0, "nitrogen": 0}, "nominal_atomic_percent": {"Si": 20.79, "La": 15.05, "O": 64.16}, "method": "One small cell of this glass, which a learned potential quenched from the melt. r²SCAN in the DFT code relaxed the atoms without spin, in a cell whose volume the potential had set, and HSE06 was run on the result. A gap lies between a cell's highest filled and lowest empty levels at Γ, so tail and defect states count. The formation energy is from the elements' crystals and O₂ and N₂ molecules, with no correction. The quench is many orders of magnitude faster than any real melt's, and the glass has no hydrogen or pores, so a deposited film may be denser or lighter. This composition may crystallise or unmix when it is really melted.", "check_against_measurements": "None of these values has been checked against measurements.", "atoms_in_the_cell": {"La": 12, "O": 50, "Si": 16}, "shows_crystalline_order": false, "formation_energy_ev_per_atom": -3.294, "r2scan_gap_ev": 4.515, "hse06_gap_ev": 5.684, "relaxation": {"converged": true, "steps": 7, "energy_change_ev": -0.091, "largest_force_left_ev_per_angstrom": 0.045}, "structure_from_the_learned_potential": {"cubic_cell_side_angstrom": 10.507, "positions_angstrom": {"La": [[9.323, 0.039, 1.285], [5.096, 6.764, 4.396], [4.371, 8.767, 8.217], [5.662, 2.232, 9.186], [0.122, 6.9, 0.399], [7.591, 2.904, 5.714], [10.02, 10.248, 5.59], [2.787, 4.14, 1.062], [2.191, 1.95, 7.724], [1.646, 6.185, 6.488], [5.503, 0.336, 2.736], [6.558, 5.945, 0.295]], "O": [[0.737, 9.038, 1.446], [3.844, 3.256, 2.939], [5.921, 5.718, 8.298], [0.135, 6.92, 8.474], [10.116, 5.844, 2.408], [4.403, 0.948, 7.174], [4.018, 10.402, 4.738], [7.941, 0.331, 6.556], [6.65, 3.527, 0.725], [7.031, 2.933, 7.753], [5.901, 7.604, 6.503], [6.312, 9.883, 8.546], [2.954, 10.168, 9.476], [10.472, 1.077, 7.602], [3.004, 2.203, 10.088], [3.264, 2.388, 5.365], [2.539, 0.456, 1.623], [3.984, 3.729, 7.831], [0.167, 0.946, 10.247], [4.877, 0.705, 0.54], [8.333, 0.719, 9.235], [6.551, 5.232, 5.693], [7.91, 4.215, 2.975], [8.218, 8.172, 1.314], [9.649, 3.08, 9.013], [3.314, 5.114, 4.853], [1.002, 3.848, 6.401], [3.368, 6.347, 8.037], [7.999, 6.753, 3.658], [3.439, 8.621, 2.141], [9.874, 2.173, 4.941], [10.277, 7.839, 6.122], [5.776, 1.677, 4.819], [4.836, 6.345, 2.054], [1.903, 10.3, 6.296], [3.107, 8.016, 5.5], [7.534, 1.541, 2.335], [1.423, 3.54, 3.858], [4.498, 4.812, 10.093], [0.72, 4.496, 0.071], [8.772, 5.287, 10.351], [8.925, 9.424, 3.482], [1.69, 9.638, 3.806], [9.662, 4.779, 4.791], [2.479, 6.561, 0.856], [6.365, 8.703, 3.225], [4.77, 7.745, 10.386], [8.238, 6.504, 7.397], [8.866, 8.946, 8.106], [9.246, 2.956, 1.075]], "Si": [[9.491, 7.545, 7.52], [8.98, 5.432, 3.427], [4.343, 5.134, 8.501], [0.245, 3.517, 5.004], [3.276, 0.692, 0.148], [3.866, 7.331, 1.156], [7.778, 10.193, 8.019], [2.667, 9.52, 5.137], [6.705, 6.256, 6.932], [2.053, 9.515, 2.21], [7.918, 8.263, 2.932], [4.453, 1.267, 5.612], [3.04, 3.62, 4.272], [9.808, 1.453, 9.0], [7.762, 3.058, 1.782], [9.728, 3.978, 10.363]]}}, "structure_relaxed_by_dft": {"cubic_cell_side_angstrom": 10.507, "positions_angstrom": {"La": [[9.338, 0.066, 1.269], [5.08, 6.739, 4.393], [4.361, 8.797, 8.226], [5.662, 2.315, 9.204], [0.115, 6.9, 0.408], [7.589, 2.931, 5.703], [9.993, 10.239, 5.593], [2.791, 4.157, 1.106], [2.203, 1.934, 7.753], [1.618, 6.172, 6.493], [5.499, 0.346, 2.747], [6.551, 5.977, 0.274]], "O": [[0.747, 9.065, 1.431], [3.876, 3.256, 2.97], [5.893, 5.705, 8.296], [0.119, 6.866, 8.454], [10.173, 5.794, 2.393], [4.431, 0.948, 7.209], [4.041, 10.386, 4.781], [7.947, 0.284, 6.585], [6.642, 3.556, 0.706], [7.014, 2.949, 7.718], [5.869, 7.6, 6.506], [6.337, 9.803, 8.59], [2.96, 10.23, 9.473], [10.48, 1.09, 7.594], [3.044, 2.236, 10.123], [3.265, 2.366, 5.399], [2.578, 0.469, 1.639], [3.923, 3.765, 7.842], [0.185, 0.975, 10.233], [4.911, 0.702, 0.553], [8.341, 0.713, 9.239], [6.526, 5.231, 5.696], [7.909, 4.256, 2.931], [8.307, 8.157, 1.307], [9.618, 3.085, 9.004], [3.313, 5.089, 4.895], [0.982, 3.826, 6.399], [3.345, 6.399, 8.05], [8.058, 6.761, 3.638], [3.429, 8.605, 2.131], [9.885, 2.142, 4.913], [10.226, 7.819, 6.119], [5.78, 1.683, 4.831], [4.789, 6.312, 2.031], [1.898, 10.243, 6.318], [3.093, 7.99, 5.431], [7.5, 1.578, 2.327], [1.444, 3.53, 3.855], [4.474, 4.837, 10.095], [0.731, 4.468, 0.048], [8.77, 5.292, 10.363], [8.917, 9.454, 3.482], [1.707, 9.67, 3.794], [9.667, 4.756, 4.767], [2.451, 6.571, 0.822], [6.386, 8.68, 3.157], [4.754, 7.763, 10.392], [8.203, 6.5, 7.398], [8.888, 8.913, 8.159], [9.231, 2.948, 1.063]], "Si": [[9.476, 7.513, 7.526], [9.017, 5.43, 3.394], [4.297, 5.17, 8.507], [0.251, 3.49, 4.99], [3.317, 0.723, 0.166], [3.843, 7.318, 1.142], [7.786, 10.15, 8.052], [2.669, 9.513, 5.13], [6.672, 6.261, 6.933], [2.062, 9.525, 2.197], [7.953, 8.268, 2.914], [4.471, 1.262, 5.642], [3.055, 3.601, 4.299], [9.804, 1.466, 8.986], [7.751, 3.084, 1.768], [9.721, 3.98, 10.354]]}}, "run_times": ["a learned potential's quench at 7 K/ps in LAMMPS, 4 melts to a run, 4 runs (399 atoms): 3,653 to 3,701 s each on 4 vCPUs (AMD EPYC).", "a learned potential's quench of 6 small cells in LAMMPS (81 atoms): 197 s on 4 vCPUs (AMD EPYC).", "r²SCAN relaxation, 6 runs (78 to 81 atoms): 54 to 77 s each on 16 vCPUs (Intel Xeon).", "r²SCAN single point, 6 runs (78 to 81 atoms): 9 to 15 s each on 16 vCPUs (Intel Xeon).", "HSE06 single point, 6 runs (78 to 81 atoms): 19 to 38 s each on 16 vCPUs (Intel Xeon)."]}